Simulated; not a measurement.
{"material": "A monolayer of Ge₂STe (Ge and S above, Ge and Te below), of SnS's type, with 180° walls", "series": ["180° walls in monolayers of SnS's type, with X and S above, X and Te below: the element X changes", "180° walls in monolayers of SnS's type, with Ge and X above, Ge and Te below: the element X changes", "180° walls in monolayers of SnS's type, with Ge and S above, Ge and X below: the element X changes"], "method": "Plane-wave PAW DFT in VASP, with static nuclei and no spin or spin–orbit coupling, for a free-standing layer. The layer's type of structure is assumed, and it may never have been made in that form. Stripes of the two polarities, with two uncharged walls along the first lattice vector, are relaxed in r²SCAN+rVV10, PBEsol and LDA, each on its own uniform layer's lattice, at 600 eV and 8×1 k-points in the wider cell. The starts aren't shaken, so a wall may be at a minimum or at the top of its barrier to motion, and no reconstruction was searched for. The FFT grids are set by hand, so that compared runs share them, and VASP warns wherever one is under its accurate size.", "definitions": "The layer has two puckered planes, in a rectangular cell of 4 atoms. Its polar shift is the metals' along x (armchair), against the chalcogens that they face across the layer. A wall's energy is half the stripes' over the uniform layer's in the same cell, per length, and is negative if stripes are preferred. It's a lone wall's only where the stripes reach nearly the whole uniform shift. Its width is twice the uniform shift over the steepest gradient between rows, and so can't be much under their spacing. This layer's rows alternate even with no walls, so for the width and the share each row's shift is scaled by its own uniform one. The share is then a mean over neighbouring rows.", "known_errors": ["These walls weren't checked against measurements. Their energy follows the depth of the polar well, which differs widely between the methods."], "doubts": ["Some of these results are doubtful; see the notes after them."], "walls that start on a row with an upper metal, in a period of 6 cells": {"energy_of_a_wall_meV_per_A": {"r²SCAN+rVV10": 156.9, "PBEsol": 55.87, "LDA": 53.96}, "share_of_the_uniform_shift_that_the_stripes_reach": {"r²SCAN+rVV10": 0.93, "PBEsol": 0.75, "LDA": 0.75}, "r²SCAN+rVV10": {"distance_between_walls_A": 11.7, "polar_shift_of_each_row_A": [0.0, 0.254, 0.709, 0.318, 0.709, 0.254, 0.0, -0.254, -0.709, -0.318, -0.709, -0.254], "polar_shifts_of_the_first_two_rows_with_no_walls_A": [0.682, 0.389]}}, "walls that start on a row with an upper metal, in a period of 10 cells": {"energy_of_a_wall_meV_per_A": {"r²SCAN+rVV10": 158.7, "PBEsol": 63.7, "LDA": 62.41}, "width_A": {"r²SCAN+rVV10": 5.8, "PBEsol": 7.1}, "share_of_the_uniform_shift_that_the_stripes_reach": {"r²SCAN+rVV10": 0.98, "PBEsol": 0.9, "LDA": 0.9}, "r²SCAN+rVV10": {"distance_between_walls_A": 19.5, "polar_shift_of_each_row_A": [0.0, 0.267, 0.729, 0.355, 0.674, 0.375, 0.674, 0.355, 0.729, 0.267, 0.0, -0.267, -0.729, -0.355, -0.674, -0.375, -0.674, -0.355, -0.729, -0.267], "polar_shifts_of_the_first_two_rows_with_no_walls_A": [0.682, 0.389]}}, "walls that start between two rows, in a period of 6 cells": {"it_ends": {"PBEsol": "on a row with a lower metal", "LDA": "on a row with a lower metal"}, "energy_of_a_wall_meV_per_A": {"r²SCAN+rVV10": 121.96, "PBEsol": 49.08, "LDA": 48.75}, "share_of_the_uniform_shift_that_the_stripes_reach": {"r²SCAN+rVV10": 0.94, "PBEsol": 0.74, "LDA": 0.74}, "r²SCAN+rVV10": {"distance_between_walls_A": 11.7, "polar_shift_of_each_row_A": [-0.603, 0.099, 0.664, 0.358, 0.638, 0.282, 0.603, -0.099, -0.664, -0.358, -0.638, -0.282], "polar_shifts_of_the_first_two_rows_with_no_walls_A": [0.682, 0.389]}}, "walls that start between two rows, in a period of 10 cells": {"it_ends": {"PBEsol": "on a row with a lower metal", "LDA": "on a row with a lower metal"}, "energy_of_a_wall_meV_per_A": {"r²SCAN+rVV10": 122.36, "PBEsol": 56.36, "LDA": 56.78}, "width_A": {"r²SCAN+rVV10": 3.6}, "share_of_the_uniform_shift_that_the_stripes_reach": {"r²SCAN+rVV10": 0.99, "PBEsol": 0.9, "LDA": 0.89}, "r²SCAN+rVV10": {"distance_between_walls_A": 19.5, "polar_shift_of_each_row_A": [-0.637, 0.103, 0.683, 0.383, 0.661, 0.375, 0.677, 0.365, 0.669, 0.295, 0.637, -0.103, -0.683, -0.383, -0.661, -0.375, -0.677, -0.365, -0.669, -0.295], "polar_shifts_of_the_first_two_rows_with_no_walls_A": [0.682, 0.389]}}, "walls that start on a row with a lower metal, in a period of 6 cells": {"energy_of_a_wall_meV_per_A": {"r²SCAN+rVV10": 122.32, "PBEsol": 49.07, "LDA": 48.75}, "share_of_the_uniform_shift_that_the_stripes_reach": {"r²SCAN+rVV10": 0.9, "PBEsol": 0.75, "LDA": 0.74}, "r²SCAN+rVV10": {"distance_between_walls_A": 11.7, "polar_shift_of_each_row_A": [-0.651, 0.0, 0.651, 0.332, 0.642, 0.332, 0.651, 0.0, -0.651, -0.332, -0.642, -0.332], "polar_shifts_of_the_first_two_rows_with_no_walls_A": [0.682, 0.389]}}, "walls that start on a row with a lower metal, in a period of 10 cells": {"energy_of_a_wall_meV_per_A": {"r²SCAN+rVV10": 122.73, "PBEsol": 56.35, "LDA": 56.77}, "width_A": {"r²SCAN+rVV10": 4.1, "PBEsol": 4.5}, "share_of_the_uniform_shift_that_the_stripes_reach": {"r²SCAN+rVV10": 0.97, "PBEsol": 0.9, "LDA": 0.89}, "r²SCAN+rVV10": {"distance_between_walls_A": 19.5, "polar_shift_of_each_row_A": [-0.677, 0.0, 0.677, 0.352, 0.667, 0.372, 0.676, 0.372, 0.667, 0.352, 0.677, 0.0, -0.677, -0.352, -0.667, -0.372, -0.676, -0.372, -0.667, -0.352], "polar_shifts_of_the_first_two_rows_with_no_walls_A": [0.682, 0.389]}}, "lower_wall_in_the_wider_stripes": {"r²SCAN+rVV10": "between two rows", "PBEsol": "on a row with a lower metal", "LDA": "on a row with a lower metal"}, "methods_agree_on_its_energy's_sign": "yes", "r²SCAN+rVV10_structure_of_the_wider_stripes_with_walls_between_two_rows": {"cell_A": [[4.5557, 0.0, 0.0], [0.0, 38.925, 0.0], [0.0, 0.0, 17.0]], "fractional_positions": {"Ge": "0.8869 0.9971 0.5801; 0.5940 0.0521 0.4442; 0.2181 0.1020 0.5795; 0.6488 0.1508 0.4314; 0.2242 0.2016 0.5738; 0.6572 0.2502 0.4260; 0.2279 0.2992 0.5728; 0.6535 0.3497 0.4284; 0.2190 0.3970 0.5774; 0.6210 0.4499 0.4365; 0.2040 0.4971 0.5801; 0.4969 0.5521 0.4442; 0.8728 0.6020 0.5795; 0.4421 0.6508 0.4314; 0.8667 0.7016 0.5738; 0.4337 0.7502 0.4260; 0.8630 0.7992 0.5728; 0.4374 0.8497 0.4284; 0.8719 0.8970 0.5774; 0.4699 0.9499 0.4365", "S": "0.5714 0.0522 0.5803; 0.5647 0.1522 0.5682; 0.5750 0.2503 0.5632; 0.5733 0.3482 0.5657; 0.5563 0.4474 0.5737; 0.5195 0.5522 0.5803; 0.5263 0.6522 0.5682; 0.5160 0.7503 0.5632; 0.5176 0.8482 0.5657; 0.5346 0.9474 0.5737", "Te": "0.0268 0.9998 0.4256; 0.0680 0.0996 0.4233; 0.0791 0.2000 0.4167; 0.0794 0.3001 0.4158; 0.0722 0.4005 0.4216; 0.0641 0.4998 0.4256; 0.0229 0.5996 0.4233; 0.0118 0.7000 0.4167; 0.0115 0.8001 0.4158; 0.0188 0.9005 0.4216"}}, "notes_on_the_results": {"doubts": ["In LDA even the wider stripes stay under 90% of the uniform shift, so the walls overlap. Their energy then isn't a lone wall's, and no width is given."]}, "run_times": ["r²SCAN+rVV10 relaxation in VASP, 3 runs (4 atoms): 540 to 1,219 s each on 16 vCPUs (AMD EPYC, Intel Xeon).", "r²SCAN+rVV10 relaxation in VASP, 18 runs (24 to 40 atoms): 867 to 13,144 s each on 32 vCPUs (AMD EPYC, Intel Xeon).", "PBEsol relaxation in VASP (4 atoms): 856 s on 8 vCPUs (AMD EPYC).", "PBEsol relaxation in VASP (4 atoms): 310 s on 16 vCPUs (AMD EPYC).", "PBEsol relaxation in VASP, 12 runs (24 to 40 atoms): 617 to 10,162 s each on 32 vCPUs (AMD EPYC, Intel Xeon).", "LDA relaxation in VASP (4 atoms): 1,147 s on 8 vCPUs (AMD EPYC).", "LDA relaxation in VASP (4 atoms): 371 s on 16 vCPUs (AMD EPYC).", "LDA relaxation in VASP, 14 runs (24 to 40 atoms): 335 to 4,774 s each on 32 vCPUs (AMD EPYC, Intel Xeon)."]}